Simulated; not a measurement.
{"material": "Pmc2₁ InGaN₂(010) [wurtzite (10-10)] on Pnma SrGd₂O₄(101)", "family": "junctions of semiconductors and insulators", "design": {"substrate": "SrGd2O4", "film": "InGaN2", "fit": 1}, "method": "One abrupt interface between two stoichiometric slabs in vacuum, at 0 K, with the film strained to the substrate. Indices are on the axes of each space group's standard setting. Each crystal was relaxed beforehand in r²SCAN+rVV10 in VASP. The learned potential PET-MAD ranked its faces and endings, and with D3 chose the arrangement, and but for magnetic metals and some other magnets set the film's thinning and inner displacements and each slab's far face, which DFT holds as they are. r²SCAN+rVV10 in our DFT code (PAW, 480 eV, dipole correction) relaxed up to 6 Å on each side of the interface, and the same atoms of each slab alone, for up to three pairs of endings. The values are those of the pair with the highest work of separation less the cost of its two cuts, which is the potential's less what the bare slabs gain in DFT. Band edges are those of the unstrained bulk crystals in HSE06, plus any spin–orbit shift from r²SCAN in VASP, lined up by the atoms' potentials in each slab's middle, and followed to the interface along any field there.", "check_against_measurements": {"summary": "The valence offsets were compared with published measurements on 103 pairs, whatever face was measured, and the conduction offsets on 40, many of them derived from measured gaps. They were 0.91 and 0.93 eV off (root mean square). Half of the valence offsets were within 0.38 eV, but 19 missed by over 1 eV, and the worst by 3.9 eV. Sorted afterwards, those with a face that is said to be made neutral by a partly filled plane, or with a warning of a field, did no better than predicting no change, and those with a gap of over 6 eV were about 1.2 eV off. The work and the dipole are unchecked. About a fifth of the library was added after this comparison: most of its magnets, ordered alloys and semimetals, every crystal of over 24 atoms, and those with Pr, Nd or a noble gas.", "properties": {"valence offset": {"bar": "missed, with a mean error in a change of 0.92 eV, against a bar of 0.35 and 1.76 for predicting no change", "least_change_taken_as_resolved": "0.95 eV"}, "conduction offset": {"bar": "missed, with a mean error in a change of 0.70 eV, against a bar of 0.35 and 1.42 for predicting no change", "least_change_taken_as_resolved": "0.95 eV"}}}, "known_limit": "Where our DFT code holds a lanthanide's 4f shell in the core, it uses pslibrary's PAW files with an added f projector. That projector was set by agreement with VASP, so a repeat in VASP isn't wholly independent.", "warnings": ["Under this face, InGaN₂'s ordered cell has planes with unlike shares of In and Ga, where a random alloy's are alike. So its bare levels and the values belong to this ordering and ending, and needn't be the alloy's.", "The 4f electrons of Gd are held in the core, as for a trivalent atom, by pslibrary's PAW files with an added f projector that was set by agreement with VASP.", "Only those faces of SrGd₂O₄ that have small cells were tried, so it may have one of lower energy.", "InGaN₂ is a small ordered cell, which stands for a crystal whose mixed atoms are usually disordered. Its gap and band edges may differ from a random one's by a few tenths of an eV.", "Nothing tests how far the two crystals would react in time, or whether this interface could be grown. Other faces, endings or oxygen contents can give very different values."], "caution": "Some of these results are doubtful; see the notes after them.", "substrate": {"formula": "SrGd2O4", "space_group": "Pnma", "lattice_lengths_A": [10.054, 3.45, 11.98], "face": "(101)", "cells_in_the_ending": 1, "outer_planes_before_relaxing": "O₂, Gd at 0.5 Å, Sr at 1.0 Å, O at 1.4 Å (the cut goes through a plane of Gd₂O₃, and leaves it partly filled, with GdO₂)", "on_the_relaxed_bare_face": "each element's outermost atom lies at a depth of 0.0 Å for O, 0.5 Å for Gd and 0.8 Å for Sr", "hse06_gap_eV": 5.09, "r2scan_rvv10_gap_without_spin_orbit_coupling_eV": 4.07, "spin_orbit_coupling_included": true, "bare_ionisation_energy_eV": 6.31, "bare_electron_affinity_eV": 1.23}, "film": {"formula": "InGaN2", "space_group": "Pmc2_1", "lattice_lengths_A": [3.341, 5.848, 5.45], "face": "(010)", "cells_in_the_ending": 1, "outer_planes_before_relaxing": "InN, GaN at 1.0 Å, GaN at 2.8 Å", "on_the_relaxed_bare_face": "each element's outermost atom lies at a depth of 0.0 Å for N, 0.1 Å for In and 0.8 Å for Ga", "note": "The lattice lengths are the unstrained crystal's, and the bare levels the strained film's.", "hse06_gap_eV": 1.59, "r2scan_rvv10_gap_without_spin_orbit_coupling_eV": 0.82, "spin_orbit_coupling_included": true, "bare_ionisation_energy_eV": 5.67, "bare_electron_affinity_eV": 4.08}, "fit": "3 cells of InGaN₂(010) on 1 of SrGd₂O₄(101), with [100] along [010], in 54.0 Å² and 180 atoms; the film is strained by +3.3% and −4.3% in the plane and +0.4% along its normal", "values": {"valence_offset_eV": 2.04, "conduction_offset_eV": -1.46, "work_of_separation_J_per_m2": 1.42, "shortest_distance_across_A": 2.14, "interface_dipole_eV": 1.39, "alignment": "straddling (type I), with the lower conduction edge in InGaN₂ and the higher valence edge in InGaN₂"}, "standard_errors": {"work_of_separation_J_per_m2": 0.07, "valence_offset_eV": 0.26, "conduction_offset_eV": 0.26, "interface_dipole_eV": 0.17, "shortest_distance_across_A": 0.13}, "definitions": {"valence_offset_eV": "The film's valence edge less the substrate's.", "conduction_offset_eV": "The film's conduction edge less the substrate's.", "work_of_separation_J_per_m2": "The energy to part the interface into two relaxed slabs, with the film still strained.", "shortest_distance_across_A": "The shortest distance between an atom of the substrate and one of the film.", "interface_dipole_eV": "How far joining raises the film's levels against the substrate's, from where a common vacuum level puts them.", "standard_errors": "Rough allowances for tied endings, a field in a slab, charge in r²SCAN's bands or a semimetal's gap on the k-mesh. They aren't statistical, and leave out the method's own error."}, "search": ["the learned potential PET-MAD, with D3's dispersion, relaxed 32 placings of 2 pairs of endings, and has a work of separation of 1.39 J/m² for this one", "SrGd₂O₄ ends, before relaxing and in one cell of its face, in O₂, Gd at 0.5 Å, Sr at 1.0 Å, O at 1.4 Å (the cut goes through a plane of Gd₂O₃, and leaves it partly filled, with GdO₂)", "InGaN₂ ends, before relaxing and in one cell of its face, in InN, GaN at 1.0 Å, GaN at 2.8 Å", "InGaN₂'s indices are on its ordered cell's axes, and its (010) is the (10-10) face of its parent wurtzite", "the potential has no spin, and was given Y in place of Gd"], "other_endings": ["in the same DFT with InGaN₂ ending in GaN, InN at 1.0 Å, which ranks 0.01 J/m² behind: valence offset +1.52 eV, conduction offset −1.97 eV, dipole +1.74 eV and work of separation 1.55 J/m², with a bare ionisation energy of 6.54 eV for InGaN₂ and Ga–O nearest across (its joined cell's furthest atom, of O, moved 2.17 Å; less sure, for a rearranged joined cell and a rearranged bare slab)", "another pair of endings ties with the first, in this ranking or in the potential's alone, so its values could have come first"], "bonding": "shortest distance across 2.14 Å (In–O, the film's atom first); contacts within 1.17 times their covalent radii and 0.7 Å of both atoms' shortest: In–O 3.7 per nm² at 2.14–2.15 Å, N–Gd 1.9 per nm² at 2.55 Å, N–Sr 1.9 per nm² at 2.60 Å", "structure": {"cell_A": [[3.45, 0.0, 0.0], [0.0, 15.64, 0.0], [0.0, 0.0, 60.48]], "symbols": "O O Gd Sr O Gd O O Gd O O O Sr Gd Gd Sr O O O Gd O O Gd O Sr O Gd O O Gd O Sr O Gd O O Gd O O O Sr Gd Gd Sr O O O Gd O O Gd O Sr O Gd O O Gd O Sr O Gd O O Gd O O O Sr Gd Gd Sr O O O Gd O O Gd O Sr Gd O O In N Ga N N Ga N In In N Ga N N Ga N In In N Ga N N Ga N In In N Ga N N Ga N In In N Ga N N Ga N In In N Ga N N Ga N In In N Ga N N Ga N In In N Ga N N Ga N In In N Ga N N Ga N In In N Ga N N Ga N In In N Ga N N Ga N In In N Ga N N Ga N In", "substrate_atoms": 84, "positions_from_the_learned_potential_A": [[2.59, 14.82, 7.2], [2.61, 2.8, 7.45], [0.87, 13.43, 7.65], [0.88, 1.1, 7.72], [2.59, 12.05, 8.37], [2.58, 4.14, 8.94], [2.59, 6.4, 9.23], [0.86, 14.09, 9.68], [0.86, 7.72, 9.75], [2.59, 1.33, 10.06], [2.59, 9.2, 10.21], [0.86, 4.07, 10.31], [0.86, 11.39, 10.08], [2.59, 14.74, 10.8], [0.86, 2.03, 11.41], [2.59, 5.34, 11.94], [2.59, 12.76, 11.96], [0.86, 7.33, 11.89], [0.86, 15.58, 12.25], [2.59, 8.96, 12.5], [2.59, 2.68, 12.67], [0.86, 10.26, 12.8], [0.86, 12.45, 13.41], [0.86, 4.85, 13.73], [2.59, 0.27, 14.12], [2.59, 8.14, 14.63], [2.59, 3.56, 14.68], [2.59, 11.73, 14.85], [0.86, 14.12, 14.95], [0.86, 6.66, 15.11], [0.86, 2.07, 15.17], [0.86, 9.94, 15.67], [2.59, 5.37, 16.07], [2.59, 13.41, 16.39], [2.59, 15.6, 17.0], [0.86, 7.64, 17.16], [0.86, 1.32, 17.31], [2.59, 10.37, 17.61], [2.59, 2.88, 17.88], [0.86, 13.19, 17.93], [0.86, 4.86, 17.98], [2.59, 8.18, 18.46], [0.86, 11.21, 19.04], [2.59, 14.53, 19.52], [2.59, 6.2, 19.57], [0.86, 0.87, 19.61], [0.86, 9.02, 19.89], [2.59, 2.43, 20.19], [2.59, 11.75, 20.34], [0.86, 3.79, 20.5], [0.86, 5.98, 21.11], [0.86, 14.02, 21.43], [2.59, 9.45, 21.83], [2.59, 1.68, 22.33], [2.59, 12.73, 22.39], [2.59, 5.27, 22.55], [0.86, 7.66, 22.65], [0.86, 0.19, 22.82], [0.86, 11.25, 22.87], [0.86, 3.48, 23.38], [2.59, 14.54, 23.77], [2.59, 6.94, 24.09], [2.59, 9.12, 24.76], [0.86, 1.18, 24.8], [0.87, 10.5, 25.0], [2.57, 3.8, 25.35], [2.6, 12.01, 25.59], [0.86, 6.61, 25.56], [0.87, 14.02, 25.57], [2.59, 1.61, 26.11], [0.82, 4.73, 26.72], [2.56, 8.22, 27.23], [2.61, 15.21, 26.97], [0.87, 10.22, 27.32], [0.84, 1.98, 27.76], [2.61, 11.77, 27.8], [2.54, 4.82, 28.01], [0.89, 13.07, 28.08], [0.9, 15.27, 28.54], [0.82, 7.24, 28.73], [2.51, 2.73, 29.57], [2.55, 6.2, 29.78], [2.64, 15.59, 29.88], [0.73, 4.69, 30.33], [3.15, 1.63, 53.13], [3.15, 15.22, 53.28], [1.42, 14.79, 52.45], [1.42, 12.87, 52.27], [1.42, 15.46, 50.58], [1.42, 1.73, 50.44], [3.15, 12.65, 49.6], [3.15, 14.81, 49.54], [3.14, 1.76, 47.48], [3.14, 15.25, 47.41], [1.42, 14.78, 46.52], [1.42, 12.86, 46.43], [1.42, 15.46, 44.71], [1.42, 1.74, 44.63], [3.14, 12.64, 43.73], [3.14, 14.8, 43.66], [3.14, 1.76, 41.61], [3.14, 15.25, 41.54], [1.42, 14.78, 40.64], [1.42, 12.86, 40.56], [1.42, 15.46, 38.84], [1.42, 1.74, 38.75], [3.14, 12.64, 37.86], [3.14, 14.8, 37.79], [3.16, 1.72, 35.74], [3.11, 15.21, 35.65], [1.38, 14.74, 34.72], [1.39, 12.82, 34.63], [1.34, 15.41, 32.91], [1.42, 1.69, 32.86], [3.1, 12.58, 31.86], [3.05, 14.73, 31.83], [3.15, 6.84, 53.13], [3.15, 4.79, 53.28], [1.42, 4.36, 52.45], [1.42, 2.45, 52.27], [1.42, 5.03, 50.58], [1.42, 6.94, 50.44], [3.15, 2.22, 49.6], [3.15, 4.38, 49.54], [3.14, 6.98, 47.48], [3.14, 4.82, 47.41], [1.42, 4.35, 46.52], [1.42, 2.43, 46.43], [1.42, 5.03, 44.71], [1.42, 6.95, 44.63], [3.14, 2.21, 43.73], [3.14, 4.37, 43.66], [3.14, 6.98, 41.61], [3.14, 4.82, 41.54], [1.42, 4.35, 40.64], [1.42, 2.43, 40.56], [1.42, 5.03, 38.84], [1.42, 6.95, 38.75], [3.14, 2.21, 37.86], [3.14, 4.37, 37.79], [3.14, 7.0, 35.74], [3.22, 4.85, 35.72], [1.5, 4.32, 34.91], [1.43, 2.41, 34.71], [1.6, 5.1, 33.17], [1.42, 6.97, 32.9], [3.14, 2.21, 32.02], [3.35, 4.27, 32.28], [3.15, 12.05, 53.13], [3.15, 10.0, 53.28], [1.42, 9.58, 52.45], [1.42, 7.66, 52.27], [1.42, 10.25, 50.58], [1.42, 12.15, 50.44], [3.15, 7.44, 49.6], [3.15, 9.59, 49.54], [3.14, 12.19, 47.48], [3.14, 10.03, 47.41], [1.42, 9.56, 46.52], [1.42, 7.64, 46.43], [1.42, 10.25, 44.71], [1.42, 12.17, 44.63], [3.14, 7.43, 43.73], [3.14, 9.58, 43.66], [3.14, 12.19, 41.61], [3.14, 10.03, 41.54], [1.42, 9.56, 40.64], [1.42, 7.64, 40.56], [1.42, 10.25, 38.84], [1.42, 12.17, 38.75], [3.14, 7.43, 37.86], [3.14, 9.58, 37.79], [3.12, 12.24, 35.72], [3.13, 10.07, 35.67], [1.4, 9.61, 34.83], [1.41, 7.69, 34.69], [1.39, 10.26, 32.96], [1.38, 12.22, 32.74], [3.11, 7.39, 31.9], [3.12, 9.5, 32.09]], "relaxed_positions_A": [[2.59, 14.82, 7.2], [2.61, 2.8, 7.45], [0.87, 13.43, 7.65], [0.88, 1.1, 7.72], [2.59, 12.05, 8.37], [2.58, 4.14, 8.94], [2.59, 6.4, 9.23], [0.86, 14.09, 9.68], [0.86, 7.72, 9.75], [2.59, 1.33, 10.06], [2.59, 9.2, 10.21], [0.86, 4.07, 10.31], [0.86, 11.39, 10.08], [2.59, 14.74, 10.8], [0.86, 2.03, 11.41], [2.59, 5.34, 11.94], [2.59, 12.76, 11.96], [0.86, 7.33, 11.89], [0.86, 15.58, 12.25], [2.59, 8.96, 12.5], [2.59, 2.68, 12.67], [0.86, 10.26, 12.8], [0.86, 12.45, 13.41], [0.86, 4.85, 13.73], [2.59, 0.27, 14.12], [2.59, 8.14, 14.63], [2.59, 3.56, 14.68], [2.59, 11.73, 14.85], [0.86, 14.12, 14.95], [0.86, 6.66, 15.11], [0.86, 2.07, 15.17], [0.86, 9.94, 15.67], [2.59, 5.37, 16.07], [2.59, 13.41, 16.39], [2.59, 15.6, 17.0], [0.86, 7.64, 17.16], [0.86, 1.32, 17.31], [2.59, 10.37, 17.61], [2.59, 2.88, 17.88], [0.86, 13.19, 17.93], [0.86, 4.86, 17.98], [2.59, 8.18, 18.46], [0.86, 11.21, 19.04], [2.59, 14.53, 19.52], [2.59, 6.2, 19.57], [0.86, 0.87, 19.61], [0.86, 9.02, 19.89], [2.59, 2.43, 20.19], [2.59, 11.75, 20.34], [0.86, 3.79, 20.5], [0.86, 5.98, 21.11], [0.86, 14.02, 21.43], [2.59, 9.45, 21.83], [2.59, 1.68, 22.33], [2.59, 12.73, 22.39], [2.59, 5.27, 22.55], [0.86, 7.66, 22.65], [0.86, 0.19, 22.82], [0.86, 11.25, 22.87], [0.86, 3.48, 23.38], [2.59, 14.54, 23.77], [2.59, 6.94, 24.09], [2.58, 9.14, 24.74], [0.85, 1.21, 24.84], [0.86, 10.51, 25.02], [2.56, 3.88, 25.35], [2.59, 12.04, 25.65], [0.86, 6.69, 25.61], [0.86, 14.04, 25.6], [2.58, 1.67, 26.17], [0.8, 4.79, 26.79], [2.53, 8.2, 27.21], [2.6, 15.22, 27.0], [0.86, 10.17, 27.35], [0.83, 1.96, 27.84], [2.6, 11.74, 27.87], [2.52, 4.71, 28.1], [0.87, 13.07, 28.1], [0.89, 15.27, 28.6], [0.78, 7.12, 28.65], [2.49, 2.71, 29.64], [2.5, 6.17, 29.84], [2.62, 15.6, 29.98], [0.71, 4.66, 30.4], [3.18, 1.63, 53.2], [3.18, 15.22, 53.35], [1.46, 14.79, 52.52], [1.45, 12.87, 52.34], [1.45, 15.46, 50.65], [1.45, 1.73, 50.51], [3.18, 12.65, 49.67], [3.18, 14.81, 49.61], [3.18, 1.77, 47.56], [3.18, 15.25, 47.48], [1.45, 14.78, 46.59], [1.45, 12.86, 46.5], [1.45, 15.46, 44.79], [1.45, 1.74, 44.7], [3.18, 12.64, 43.81], [3.18, 14.8, 43.73], [3.18, 1.77, 41.69], [3.18, 15.25, 41.61], [1.45, 14.78, 40.72], [1.45, 12.86, 40.63], [1.45, 15.46, 38.92], [1.45, 1.74, 38.83], [3.18, 12.64, 37.93], [3.18, 14.8, 37.86], [3.19, 1.73, 35.81], [3.14, 15.21, 35.72], [1.41, 14.74, 34.8], [1.42, 12.82, 34.71], [1.36, 15.4, 32.99], [1.45, 1.68, 32.93], [3.13, 12.58, 31.95], [3.08, 14.74, 31.9], [3.18, 6.84, 53.2], [3.18, 4.79, 53.35], [1.46, 4.36, 52.52], [1.45, 2.45, 52.34], [1.45, 5.03, 50.65], [1.45, 6.94, 50.51], [3.18, 2.23, 49.67], [3.18, 4.38, 49.61], [3.18, 6.98, 47.56], [3.18, 4.82, 47.48], [1.45, 4.35, 46.59], [1.45, 2.43, 46.5], [1.45, 5.04, 44.79], [1.45, 6.96, 44.7], [3.18, 2.22, 43.81], [3.18, 4.37, 43.73], [3.18, 6.98, 41.69], [3.18, 4.82, 41.61], [1.45, 4.35, 40.72], [1.45, 2.43, 40.63], [1.45, 5.04, 38.92], [1.45, 6.96, 38.83], [3.18, 2.22, 37.93], [3.18, 4.37, 37.86], [3.17, 7.0, 35.81], [3.26, 4.85, 35.79], [1.54, 4.33, 34.97], [1.47, 2.42, 34.78], [1.64, 5.12, 33.22], [1.46, 7.0, 32.96], [3.18, 2.2, 32.1], [3.38, 4.26, 32.36], [3.18, 12.05, 53.2], [3.18, 10.0, 53.35], [1.46, 9.58, 52.52], [1.45, 7.66, 52.34], [1.45, 10.25, 50.65], [1.45, 12.16, 50.51], [3.18, 7.44, 49.67], [3.18, 9.6, 49.61], [3.18, 12.19, 47.56], [3.18, 10.04, 47.48], [1.45, 9.56, 46.59], [1.45, 7.64, 46.5], [1.45, 10.25, 44.79], [1.45, 12.17, 44.7], [3.18, 7.43, 43.81], [3.18, 9.59, 43.73], [3.18, 12.19, 41.69], [3.18, 10.04, 41.61], [1.45, 9.56, 40.72], [1.45, 7.64, 40.63], [1.45, 10.25, 38.92], [1.45, 12.17, 38.83], [3.18, 7.43, 37.93], [3.18, 9.59, 37.86], [3.15, 12.24, 35.79], [3.16, 10.07, 35.74], [1.43, 9.6, 34.89], [1.44, 7.69, 34.76], [1.43, 10.27, 33.05], [1.41, 12.21, 32.83], [3.16, 7.42, 31.95], [3.15, 9.54, 32.13]], "largest_force_eV_per_A": 0.074}, "notes_on_the_results": {"warnings": ["SrGd₂O₄'s bare levels, and so the dipole, are those of its partly filled plane, and may be far from a real surface's. So may the line-up, where the crystals hardly bond.", "The joined cell has rearranged, moving an atom of O in SrGd₂O₄ by 2.1 Å, and another search could end elsewhere.", "Alone, the slab of SrGd₂O₄ has rearranged, moving an atom of O by 1.9 Å, much as in the joined cell. Its bare levels are that slab's, and the work is measured against it."]}, "run_times": ["structure search with the learned potential PET-MAD and D3 (180 atoms): 494 s on 16 vCPUs (AMD EPYC).", "r²SCAN+rVV10 potentials and edges of a bulk crystal in our DFT code (28 atoms): 7 s on 16 vCPUs (AMD EPYC).", "HSE06 band edges of a bulk crystal in our DFT code (28 atoms): 85 s on 60 vCPUs (AMD EPYC).", "r²SCAN+rVV10 potentials and edges of a bulk crystal in our DFT code (8 atoms): 4 s on 16 vCPUs (AMD EPYC).", "HSE06 band edges of a bulk crystal in our DFT code (8 atoms): 22 s on 16 vCPUs (AMD EPYC).", "r²SCAN+rVV10 relaxation of a slab in our DFT code, 3 runs (84 to 180 atoms): 326 to 3,298 s each on 16 vCPUs (AMD EPYC).", "r²SCAN+rVV10 single point of a slab in our DFT code, 3 runs (84 to 180 atoms): 310 to 1,346 s each on 16 vCPUs (AMD EPYC, Intel Xeon).", "r²SCAN+rVV10 relaxation of a slab in our DFT code, 2 runs (96 atoms): 214 to 244 s each on 16 vCPUs (Intel Xeon).", "r²SCAN+rVV10 single point of a slab in our DFT code, 2 runs (96 atoms): 30 to 43 s each on 16 vCPUs (AMD EPYC)."]}